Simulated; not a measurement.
{"formula": "Hf3Ti2In3", "space_group": "P6_3/mcm", "property": "Bader charges", "method": {"name": "r²SCAN, with Bader's analysis of the density", "program": "our DFT code", "known_error": "In our tests on over 100 crystals, our DFT code's and VASP's mean charges of an element differed by 0.01 e in the median, and by about 0.3 e at most, in perchlorates, where our DFT code's match a calculation with all the electrons."}, "notes": ["A Bader charge is not an oxidation state: in a salt it's usually smaller, and in an alloy it also counts how the atoms share the space.", "Our own script averages the atoms' charges, and gives any maximum of the density on a bond between two like atoms of a non-metal or metalloid to those atoms.", "Electrons between the atoms, as in an electride, count as an atom's unless the density has a maximum there.", "The values leave out spin–orbit coupling.", "The remaining notes are on the crystal's structure and ground state.", "r²SCAN can give a metal moments that are too large, or that the real one lacks, and can choose the wrong order."], "caution": "The crystal's structure or ground state is in some doubt; see the notes after the results.", "values": {"mean_charges_e": {"Hf": 0.96, "Ti": 1.0, "In": -1.62}, "mean_basin_volumes_Å3": {"Hf": 19.3, "Ti": 13.0, "In": 27.3}}, "structure": {"cell": {"a": 8.27, "c": 5.609}, "sites": [["Hf", "6g", 0.2316, 0, 0.25], ["Ti", "4d", "1/3", "2/3", 0], ["In", "6g", 0.5966, 0, 0.25]], "relaxed_in": "r²SCAN", "starting_structure": "a guess, made by putting other elements into another crystal's structure, and relaxing or resizing it with learned potentials"}, "ground_state": {"method": "r²SCAN", "program": "our DFT code", "energy_above_hull_meV_per_atom": 0, "magnetic_order": "antiferromagnetic", "kind_of_order_is_decided_in_this_method": false}, "notes_on_the_results": {"notes": ["The remaining notes are on the crystal's structure and ground state.", "The magnetic order is undecided, since the lowest states are too close to rank with confidence."]}, "run_times": {"this_property": ["Our DFT code, r²SCAN single point with Bader charges (32 atoms, 180 k-points, spin-polarised): 5.5 min on 16 vCPUs (Intel Xeon)."]}}